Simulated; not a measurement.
{"series": "Pairs of P on a site of Ge with a defect on a site of Ge in quartz-type GeO2, at the charge 0", "what_changes": "the partner", "about": "These values are gathered from the members' own records, and the series may have further members that aren't given here. A pair of members is compared in the methods that have both. The methods disagree on it if two put it in opposite orders, each by more than any stated margin, and it's otherwise too close to tell if one is within that margin. Signs are counted likewise. A percentage is null where the mean size is within the margin. Agreement between methods doesn't show that they're right.", "quantities": [{"quantity": "the relaxation volume, in Å³", "methods_and_checks": ["Plane-wave PAW DFT, from supercells' stresses, with each method on its own lattice. Against measurements, and as a share of their mean size, HSE06 missed the volumes of 12 dopants in Si, Ge, GaAs and diamond by 20% on average, the pressure shifts of 16 levels in Si, Ge, GaAs and InP by 19%, and the traceless dipoles of 6 defects in Si and diamond by 26%, with every clear sign right. Most of those levels' shifts are largely the band's own. No other host was checked, and so no oxide or nitride."], "members": [{"member": "Al on a site of Ge", "HSE06": -5.1, "DD-r²SCAN": -5.0, "r²SCAN": -4.5}, {"member": "Y on a site of Ge", "HSE06": 18.3, "DD-r²SCAN": 16.5, "r²SCAN": 14.9}], "agreement": {"margin": 0.7, "all methods": {"on_each_member's_sign": {"agree": 2, "disagree": 0}, "on_each_pair's_order": {"agree": 1, "disagree": 0}}, "DD-r²SCAN against HSE06": {"on_each_member's_sign": {"agree": 2, "disagree": 0}, "on_each_pair's_order": {"agree": 1, "disagree": 0}, "mean_difference": -0.85, "mean_absolute_difference_as_percent_of_the_mean_size": 8.1, "mean_absolute_difference_in_changes_between_members_as_percent_of_their_mean_size": 8.1}, "r²SCAN against HSE06": {"on_each_member's_sign": {"agree": 2, "disagree": 0}, "on_each_pair's_order": {"agree": 1, "disagree": 0}, "mean_difference": -1.4, "mean_absolute_difference_as_percent_of_the_mean_size": 17.1, "mean_absolute_difference_in_changes_between_members_as_percent_of_their_mean_size": 17.1}}}]}